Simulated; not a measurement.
{"property": "segregation of a dopant, solute or vacancy to a planar fault", "host": "Si", "host_structure": "diamond-cubic", "fault": "intrinsic stacking fault on (1 1 1)", "guest": "Bi on a site of Si, neutral, with its carrier, as in a heavily doped crystal", "series": ["Guests on sites of Si at the intrinsic stacking fault on (1 1 1) in diamond-cubic Si"], "definition": "A segregation energy is that of the cell with the guest at a site, less that with it at the reference, 12.2 Å from the fault's middle. A negative one means that the fault binds the guest. The record is for this charge alone, which needn't be the stable one. The dopant's carrier stays in the cell, at 2.6×10²⁰ per cm³, so a shallow one stands for a heavily doped crystal, and not for a lone neutral dopant.", "method": "r²SCAN in VASP 6.6.1, with plane waves and PAW, in a fixed periodic cell of 192 sites, in which the faults lie 25 Å apart and the guest 13.3 Å from its images. The learned potential PET-MAD, which knows no charge, relaxed 24 starts, with the guest or its neighbours pushed off each site. r²SCAN relaxed every atom, from each ideal site, shaken and without symmetry. It took the PAW files Si and Bi_d, and our own optimiser moved the atoms. Any Bader charges are critic2's, on VASP's grid, and any moments are within the PAW spheres. The plane waves had a cutoff of 350 eV, with Gaussian smearing of 0.05 eV, and energies are taken to zero width. It was relaxed on 3×3×1 k-points, and its energy is on 5×5×2. Each final structure was run with and without spin, on the coarser mesh, unless it had closed shells and a gap of over 0.4 eV, and the lower state kept. HSE06 and PBEsol repeated the main sites as single points on r²SCAN's structures, at 350 and 350 eV. The structures were scaled by 0.999 for PBEsol, which brings the pure host to that functional's own volume. HSE06 began from r²SCAN's spin, at the one k-point (¼, ¼, ¼) and with a coarser grid for the orbitals, and its energies add r²SCAN's change from those to its own mesh and grid. There is no spin–orbit coupling, and no vibration or temperature. Neighbours are listed out to 2.87 Å, or to 1.22 times the nearest one's distance if that is more. The clean fault's and the perfect crystal's values are from smaller cells, with their own meshes and cutoffs.", "known_errors": "No segregation energy has been checked against a measurement. Wider or longer cells moved ten guests' energies by 0.003 eV (3%) on average, and at most by 0.019. A search with about three times the starts, and harder shakes, changed one of 32 cases drawn at random by over 0.01 eV: an interstitial H, by 0.08. None of those guests had a lone pair. Any checks and tests that are quoted were made in another program, our DFT code, on like cells. On 33 cases in semiconductors, the two programs' segregation energies differed on average by 0.005 eV (2%) in r²SCAN and 0.004 (2%) in HSE06, and at most by 0.04 of 1.5 eV.", "doubts": ["Some of these results are doubtful; see the notes after them."], "segregation_energy_on_the_site_nearest_the_fault's_middle_eV": {"r2SCAN": -0.114, "HSE06": -0.104, "PBEsol": -0.097}, "agreement": "The methods agree on the sign. They span 0.017, or 16% of their mean size.", "sites": [{"height_ang": -0.4, "segregation_energy_eV": {"r2SCAN": -0.114, "HSE06": -0.104, "PBEsol": -0.097}, "r2SCAN": {"without_the_guest": {"stacking": "hexagonal", "neighbours_ang": "3 Si at 2.358, 1 Si at 2.372"}, "neighbours_ang": "3 Si at 2.635, 1 Si at 2.641", "move_off_the_site_ang": 0.01, "bader_charge_e": -0.2, "segregation_on_the_coarser_mesh_eV": -0.13}}, {"height_ang": -2.77, "segregation_energy_eV": {"r2SCAN": -0.026, "HSE06": -0.021, "PBEsol": -0.027}, "r2SCAN": {"without_the_guest": {"stacking": "hexagonal", "neighbours_ang": "3 Si at 2.357, 1 Si at 2.372"}, "neighbours_ang": "3 Si at 2.626, 1 Si at 2.634", "move_off_the_site_ang": 0.0, "bader_charge_e": -0.2, "segregation_on_the_coarser_mesh_eV": -0.062}}, {"height_ang": -3.56, "segregation_energy_eV": {"r2SCAN": -0.041}, "r2SCAN": {"without_the_guest": {"stacking": "cubic", "neighbours_ang": "4 Si at 2.356"}, "neighbours_ang": "1 Si at 2.630, 3 Si at 2.635", "move_off_the_site_ang": 0.0, "bader_charge_e": -0.2, "segregation_on_the_coarser_mesh_eV": -0.051}}, {"height_ang": -5.91, "segregation_energy_eV": {"r2SCAN": 0.023}, "r2SCAN": {"without_the_guest": {"stacking": "cubic", "neighbours_ang": "4 Si at 2.355"}, "neighbours_ang": "4 Si at 2.624", "move_off_the_site_ang": 0.01, "bader_charge_e": -0.2, "segregation_on_the_coarser_mesh_eV": 0.004}}, {"height_ang": -9.84, "segregation_energy_eV": {"r2SCAN": -0.002}, "r2SCAN": {"without_the_guest": {"stacking": "cubic", "neighbours_ang": "4 Si at 2.355"}, "neighbours_ang": "4 Si at 2.629", "move_off_the_site_ang": 0.0, "bader_charge_e": -0.2, "segregation_on_the_coarser_mesh_eV": -0.004}}, {"height_ang": -12.19, "role": "the reference", "stands_at_eV": 0.0, "r2SCAN": {"without_the_guest": {"stacking": "cubic", "neighbours_ang": "4 Si at 2.355"}, "neighbours_ang": "4 Si at 2.628", "move_off_the_site_ang": 0.0, "bader_charge_e": -0.2}}], "relaxation_volume_at_the_reference_from_the_cell's_pressure_r2SCAN_ang3": 13.3, "clean_fault_r2SCAN": {"energy_mJ_per_m2": 55.2, "expansion_along_the_normal_ang": 0.042, "volume_for_each_site_ang3": 20.16}, "perfect_crystal_r2SCAN": {"space_group": "Fd-3m (227)", "unstrained_cell_to_which_the_indices_refer": {"a_ang": 5.44, "b_ang": 5.44, "c_ang": 5.44, "alpha": 90.0, "beta": 90.0, "gamma": 90.0}, "bulk_modulus_at_fixed_shape_and_sites_GPa": 98, "unstrained_gap_on_its_own_denser_mesh_eV": 0.78}, "structures_r2SCAN": {"about": "The atoms are those nearest the guest, in Å from it, with z along the fault's normal.", "cell_ang": [[11.54, -6.663, 0.0], [0.0, 13.325, 0.0], [0.0, 0.0, 25.168]], "at_a_height_of_-0.4_ang": ["Bi 0.000 0.000 0.000", "Si -2.148 1.240 0.889", "Si 2.149 1.239 0.889", "Si 0.001 -2.481 0.889", "Si 0.001 -0.001 -2.641", "Si 1.951 3.388 0.005", "Si -3.909 -0.007 0.005", "Si -1.948 3.388 0.005", "Si -1.959 -3.384 0.006", "Si 3.911 -0.006 0.006", "Si 1.961 -3.384 0.006", "Si 1.965 1.133 -3.193", "Si -1.963 1.133 -3.194", "Si 0.001 -2.269 -3.193", "Si -1.952 1.126 3.230", "Si 0.002 -2.256 3.229", "Si 1.955 1.126 3.230", "Si 0.002 -0.001 3.941"], "at_the_reference": ["Bi 0.000 0.000 0.000", "Si 2.145 1.239 -0.875", "Si -0.001 -2.478 -0.875", "Si -2.147 1.239 -0.874", "Si -0.001 0.000 2.631", "Si 1.945 3.387 0.011", "Si 3.906 -0.008 0.011", "Si 1.959 -3.379 0.011", "Si -1.961 -3.379 0.011", "Si -1.947 3.387 0.010", "Si -3.908 -0.008 0.010", "Si 1.946 1.125 -3.199", "Si -0.001 -2.248 -3.199", "Si -1.948 1.125 -3.198", "Si -1.964 -1.133 3.191", "Si 1.961 -1.133 3.192", "Si -0.001 2.266 3.192"]}, "notes_on_the_results": {"doubts": ["In HSE06 a structure had a closed gap at its one k-point."]}, "run_times": ["r²SCAN relaxation of the perfect crystal, in VASP (2 atoms): 40 s on 16 vCPUs (AMD EPYC).", "r²SCAN relaxation of a fault, with single points of it and of the perfect crystal, in VASP (16 atoms): 158 s on 32 vCPUs (AMD EPYC).", "a search of a guest's sites and forms on the learned potential PET-MAD (192 atoms): 67 s on 16 vCPUs (Intel Xeon).", "r²SCAN runs of the wide cell without a guest, in VASP, 2 runs (192 atoms): 1,816 to 3,780 s each on 32 vCPUs (AMD EPYC).", "r²SCAN relaxation and single point of a guest at one site, in VASP, 6 runs (192 atoms): 7,887 to 18,685 s each on 32 vCPUs (AMD EPYC, Intel Xeon).", "HSE06 single points on r²SCAN's structures, in VASP, 3 runs (192 atoms): 1,075 to 1,235 s each on 32 vCPUs (AMD EPYC).", "PBEsol search for the perfect crystal's volume, in VASP (2 atoms): 10 s on 16 vCPUs (Intel Xeon).", "PBEsol single points on r²SCAN's structures, in VASP, 3 runs (192 atoms): 4,477 to 5,469 s each on 32 vCPUs (AMD EPYC)."]}